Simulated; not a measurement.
{"property": "cleavage with guests", "host": "RuAl", "host_structure": "B2", "plane": "(1 1 0)", "guest": "Pt on Ru sites", "coverage": "1.99 per nm², which is 1 in 4 of the plane's own cells", "series": ["The cleavage of B2 RuAl on (1 1 0), with guests on Ru sites, 1 in 4 cells", "The cleavage of B2 RuAl on (1 1 0), with Pt on Ru sites"], "definition": "The guests lie in an ordered sheet at the cut. The work of separation is the energy to part the crystal at a cut, per unit area, and so is the sum of the two new faces' energies. The rigid one moves the two sides apart with no atom relaxed, and the traction is its slope with the opening. The relaxed work's change for each guest is the guest's energy on the new face less that in the crystal, which is the segregation energy in Rice and Wang's theory of embrittlement. A negative one weakens the crystal. The number of guests is fixed, as in a fast fracture, and every cell is neutral. The relaxed work takes them from their lowest form in the crystal to their lowest on a face, and the rigid one parts the crystal as it has relaxed around them. The rigid values are those of one cut. The cut one layer further along, or one that leaves the guests on the other half, can be weaker. Other defects of the same atoms in the crystal, such as an interstitial guest beside a vacancy, weren't searched, and may be lower. The z axis is the plane's normal, so a slab's upper face is (1 1 0).", "method": "r²SCAN in VASP 6.6.1 (a patched build), on 56 sites that are 14.8 Å thick, in a cell of 7.30 × 7.30 Å at 71°, with about 12.5 Å of vacuum once they're apart. The learned potential PET-MAD ranked the plane's cuts, of which r²SCAN's lowest was taken, and searched the clean faces for a reconstruction in this cell. It then relaxed the guest from the faces' outermost Ru sites, and from each sort of Ru site in the crystal, in 22 relaxations. r²SCAN relaxed the lowest forms, and every value and structure here is DFT's. In the crystal the plane's lattice and the cell's lean were held, and its height relaxed on the coarser mesh, so the traction at no opening isn't quite zero. Moments were tried with the guest in the crystal. In the guest's relaxations, the host's own atoms were given moments only on a face whose clean form has some. Proposed forms in which a layer peels off were left out, since in a metastable crystal they begin another phase. So were clean faces on which the search's heat or hard shakes had put an atom on another element's site, or sunk one metal below another, which takes diffusion. The slab's middle, with 8 of its atoms, was held as in the crystal. The rest was relaxed on 12 k-points, and the energy is on 32 k-points, with Methfessel–Paxton smearing of 0.2 eV and, where its faces differ, a dipole correction. A relaxation had that only if the slab has a gap and its two vacuum levels differ by over 1 eV. The closed cell has the same points in the plane, and its cut was opened by lengthening its third vector, with fewer points along that as it opens, which can move the curve's tail by up to 3% of the work. All values are from plane waves to 600 eV and the PAW datasets Ru_sv_GW, Al and Pt_sv_GW. Stresses were corrected for the basis's Pulay stress. Moments, parallel on each face, were tried on any d elements among the atoms that lose bonds. A magnetic state is given if it's over 4 meV lower, so where moments are just setting in, a traction can be too high by a few per cent of the peak. PBEsol, RPBE and r²SCAN+rVV10 repeated the key energies, and the traction at r²SCAN's peak, as single points on its structures, strained to their own lattices, but for r²SCAN+rVV10, which is on r²SCAN's. The other functionals had the starting moments of r²SCAN's magnetic states, and tried no others. Bader's charges are from critic2. Neighbours are listed out to 3.15 Å, or to 1.22 times the nearest one's distance if that is more, and gaps are those on the k-mesh. There is no spin–orbit coupling, zero-point motion or temperature.", "known_errors": "Values of this sort haven't been checked against measurements. In a few tests, a finer k-mesh, a thicker slab or single points in a second code, our DFT code, moved a guest's change in the relaxed work by about 0.01 eV, or under 1% of its cell's work. A harder search of 9 random cases moved none by over 0.01 eV. Those forms are included, but a face, or a guest on a site, may have a lower one too. The changes in the rigid work and the traction depend far more on the guest's form, and on how it lies to the cut: with N in AlN, two equally low forms give the first as 0.0 and −1.0 eV. ", "doubts": ["Some of these results are doubtful; see the notes after them."], "change_in_the_relaxed_work_eV_per_guest": {"r2SCAN": -0.28, "PBEsol": -0.31, "RPBE": -0.32, "r2SCAN+rVV10": -0.27}, "agreement_on_that_change": "The methods agree on the sign. They span 0.05 eV, or 17% of their mean size.", "change_in_the_relaxed_work_percent": {"r2SCAN": -1.8, "PBEsol": -1.9, "RPBE": -2.4, "r2SCAN+rVV10": -1.6}, "change_in_the_rigid_work_eV_per_guest": {"r2SCAN": -0.24, "PBEsol": -0.25, "RPBE": -0.28, "r2SCAN+rVV10": -0.22}, "change_in_the_peak_traction_percent": {"r2SCAN": -2.0, "PBEsol": -1.3, "RPBE": -1.7, "r2SCAN+rVV10": -1.8}, "agreement_on_the_traction's_change": "A method is within 1.5 percentage points of zero, so the sign is unsure. The methods span 0.7 percentage points, or 41% of their mean size.", "relaxed_work_of_separation_J_per_m2": {"with_guests": {"r2SCAN": 4.78, "PBEsol": 4.97, "RPBE": 4.02, "r2SCAN+rVV10": 5.35}, "clean": {"r2SCAN": 4.87, "PBEsol": 5.06, "RPBE": 4.12, "r2SCAN+rVV10": 5.44}}, "peak_traction_GPa": {"with_guests": {"r2SCAN": 34.6, "PBEsol": 34.4, "RPBE": 29.6, "r2SCAN+rVV10": 36.0}, "clean": {"r2SCAN": 35.3, "PBEsol": 34.9, "RPBE": 30.1, "r2SCAN+rVV10": 36.6}}, "cut": {"bonds_broken_in_the_cell": "16 Ru–Al of 2.58 Å, 8 Ru–Ru of 2.98 Å, 8 Al–Al of 2.98 Å", "outermost_atoms": "4 Ru + 4 Al on both faces", "gap_between_its_atomic_planes_ang": 2.11}, "perfect_crystal_r2SCAN": {"space_group": "Pm-3m (221)", "conventional_cell_to_which_the_indices_refer": {"a_ang": 2.981}, "atoms": [{"element": "Ru", "neighbours_ang": "8 Al at 2.582, 6 Ru at 2.981", "bader_charge_e": -2.05}, {"element": "Al", "neighbours_ang": "8 Ru at 2.582, 6 Al at 2.981", "bader_charge_e": 2.05}]}, "guest_in_the_crystal_r2SCAN": {"distance_from_the_cut's_middle_ang": 1.05, "neighbours_ang": "8 Al at 2.628, 2 Ru at 2.952, 4 Ru at 2.966", "bader_charge_e": -2.22, "expansion_along_the_normal_ang": 0.01, "starts_on_the_coarser_mesh": [{"start": "one of the search's", "ended": "as the one given"}], "structure": {"cell_ang": [[5.962, -4.216, 0.0], [5.962, 4.216, 0.0], [0.0, -2.108, 14.768]], "atoms_ang": ["Ru 0.000 2.093 1.046", "Al -1.515 0.000 1.090", "Ru 0.000 4.215 3.159", "Al -1.487 2.109 3.162", "Ru 0.000 6.325 5.273", "Al -1.484 4.217 5.276", "Ru 0.000 8.430 7.386", "Al -1.490 6.323 7.381", "Ru 0.000 10.540 9.500", "Al -1.488 8.433 9.496", "Ru 0.000 12.663 11.612", "Al -1.487 10.540 11.609", "Al -1.513 12.605 13.714", "Ru 2.981 2.108 1.059", "Al 1.515 0.000 1.090", "Ru 2.976 4.216 3.177", "Al 1.487 2.109 3.162", "Ru 2.982 6.324 5.273", "Al 1.484 4.217 5.276", "Ru 2.982 8.431 7.386", "Al 1.490 6.323 7.381", "Ru 2.976 10.539 9.481", "Al 1.488 8.433 9.496", "Ru 2.981 12.647 11.599", "Al 1.487 10.540 11.609", "Ru 2.952 14.755 13.713", "Al 1.513 12.605 13.714", "Ru 5.962 2.122 1.046", "Al 4.474 0.000 1.050", "Ru 5.962 4.216 3.168", "Al 4.474 2.106 3.163", "Ru 5.962 6.324 5.272", "Al 4.472 4.216 5.277", "Ru 5.962 8.431 7.386", "Al 4.478 6.323 7.383", "Ru 5.962 10.539 9.491", "Al 4.474 8.430 9.497", "Ru 5.962 12.633 11.612", "Al 4.447 10.540 11.569", "Ru 5.962 14.755 13.713", "Al 4.449 12.689 13.713", "Ru 8.943 2.108 1.059", "Al 7.449 0.000 1.050", "Ru 8.948 4.216 3.177", "Al 7.450 2.106 3.163", "Ru 8.942 6.324 5.273", "Al 7.452 4.216 5.277", "Ru 8.942 8.431 7.386", "Al 7.446 6.323 7.383", "Ru 8.948 10.539 9.481", "Al 7.449 8.430 9.497", "Ru 8.943 12.647 11.599", "Al 7.477 10.540 11.569", "Ru 8.971 14.755 13.713", "Al 7.475 12.689 13.713", "Pt 0.000 14.755 13.713"]}}, "guest_on_a_face_r2SCAN": {"face": "upper", "height_over_the_host's_outermost_atom_ang": -0.05, "neighbours_ang": "2 Al at 2.579, 4 Al at 2.607, 4 Ru at 2.970", "bader_charge_e": -2.09, "moment_muB": 0.0, "work_function_eV": {"upper_face": 4.74, "lower_face": 4.79}, "moment_muB_per_cell": 1.25, "starts_on_the_coarser_mesh": [{"start": "one of the search's", "ended": "as the one given"}], "structure": {"cell_ang": [[5.962, -4.216, 0.0], [5.962, 4.216, 0.0], [0.0, 0.0, 25.1]], "atoms_ang": ["Ru 0.001 2.107 6.256", "Al -1.490 -0.001 6.296", "Ru 0.001 4.214 8.374", "Al -1.491 2.107 8.352", "Ru 0.001 6.323 10.459", "Al -1.490 4.215 10.467", "Ru 0.001 8.431 12.574", "Al -1.490 6.323 12.574", "Ru 0.001 10.539 14.697", "Al -1.487 8.430 14.681", "Ru 0.001 12.632 16.779", "Al -1.503 10.539 16.813", "Al -1.511 12.631 18.856", "Ru 2.981 2.107 6.255", "Al 1.491 -0.001 6.296", "Ru 2.981 4.215 8.374", "Al 1.492 2.107 8.352", "Ru 2.982 6.323 10.459", "Al 1.491 4.215 10.467", "Ru 2.981 8.431 12.574", "Al 1.491 6.323 12.574", "Ru 2.975 10.539 14.677", "Al 1.488 8.430 14.681", "Ru 2.981 12.646 16.762", "Al 1.504 10.539 16.813", "Ru 2.972 14.754 18.900", "Al 1.512 12.631 18.856", "Ru 5.962 2.107 6.255", "Al 4.472 0.000 6.296", "Ru 5.962 4.216 8.374", "Al 4.472 2.107 8.353", "Ru 5.962 6.323 10.457", "Al 4.472 4.215 10.467", "Ru 5.962 8.431 12.574", "Al 4.472 6.323 12.574", "Ru 5.962 10.539 14.709", "Al 4.475 8.432 14.681", "Ru 5.962 12.661 16.779", "Al 4.437 10.539 16.773", "Ru 5.962 14.754 18.901", "Al 4.451 12.662 18.856", "Ru 8.944 2.107 6.255", "Al 7.453 0.000 6.296", "Ru 8.943 4.215 8.374", "Al 7.453 2.107 8.353", "Ru 8.943 6.323 10.459", "Al 7.453 4.215 10.467", "Ru 8.943 8.431 12.574", "Al 7.453 6.323 12.574", "Ru 8.950 10.539 14.677", "Al 7.450 8.432 14.681", "Ru 8.943 12.646 16.762", "Al 7.487 10.539 16.773", "Ru 8.952 14.754 18.900", "Al 7.474 12.662 18.856", "Pt 0.001 14.754 18.852"]}}, "clean_slab_r2SCAN": {"work_function_eV": 4.8, "moment_muB_per_cell": 2.61, "largest_move_from_the_crystal's_sites_ang": 0.04}, "rigid_opening_with_guests_r2SCAN": {"columns": ["opening_ang", "energy_J_per_m2", "traction_GPa", "largest_moment_muB"], "rows": ["0 | 0.0 | 0.0 | –", "0.25 | 0.385 | 26.8 | –", "0.45 | 1.007 | 34.1 | –", "0.54 | 1.315 | 34.6 | 0.21", "0.65 | 1.693 | 34.0 | 0.27", "0.9 | 2.485 | 29.0 | 0.32", "1.4 | 3.607 | 16.6 | 0.35", "2.2 | 4.427 | 5.74 | 0.35", "apart | 4.801 | – | 0.35"]}, "rigid_opening_clean_r2SCAN": {"columns": ["opening_ang", "energy_J_per_m2", "traction_GPa", "largest_moment_muB"], "rows": ["0 | 0.0 | 0.04 | –", "0.25 | 0.389 | 27.1 | –", "0.45 | 1.019 | 34.6 | –", "0.53 | 1.299 | 35.3 | –", "0.65 | 1.712 | 34.2 | 0.27", "0.9 | 2.511 | 29.4 | 0.34", "1.4 | 3.653 | 16.9 | 0.35", "2.2 | 4.492 | 5.88 | 0.33", "apart | 4.876 | – | 0.32"]}, "notes_on_the_results": {"doubts": ["From either of two starts, a single point for PBEsol's value kept under half the moments of the state that it repeats, so it may be another magnetic state's.", "From either of two starts, a single point for RPBE's value kept under half the moments of the state that it repeats, so it may be another magnetic state's.", "r²SCAN gave the host's atoms at the faces moments of up to 0.35 μB, though the crystal isn't a magnet. It tends to overstate metals' magnetism."]}, "run_times": ["r²SCAN relaxation of the crystal, in VASP (2 atoms): 242 s on 16 vCPUs (AMD EPYC).", "a search of cuts and their faces on the learned potential PET-MAD (14 atoms): 96 s on 16 vCPUs (AMD EPYC).", "r²SCAN relaxation of a slab, in VASP, 2 runs (14 atoms): 678 to 755 s each on 16 vCPUs (AMD EPYC, Intel Xeon).", "r²SCAN relaxation of a slab, from a shake, in VASP (14 atoms): 1,520 s on 16 vCPUs (AMD EPYC).", "a search of faces in a wider cell on the learned potential PET-MAD (56 atoms): 302 s on 16 vCPUs (AMD EPYC).", "r²SCAN relaxation of a slab, in VASP, 2 runs (56 atoms): 4,438 to 14,204 s each on 32 vCPUs (AMD EPYC, Intel Xeon).", "r²SCAN relaxation of a slab, from a shake, in VASP (56 atoms): 13,866 s on 32 vCPUs (AMD EPYC).", "a search of a guest's sites on the learned potential PET-MAD (56 atoms): 89 s on 16 vCPUs (AMD EPYC).", "r²SCAN single point of the closed cell, in VASP, 3 runs (56 atoms): 1,090 to 2,423 s each on 32 vCPUs (AMD EPYC).", "r²SCAN single point of a slab, in VASP, 6 runs (56 atoms): 4,129 to 15,805 s each on 32 vCPUs (AMD EPYC, Intel Xeon).", "r²SCAN single point of a partly opened cut, in VASP, 14 runs (56 atoms): 2,002 to 24,480 s each on 32 vCPUs (AMD EPYC, Intel Xeon).", "PBEsol relaxation of the crystal, in VASP (2 atoms): 28 s on 16 vCPUs (AMD EPYC).", "PBEsol single point of the closed cell, in VASP, 2 runs (56 atoms): 920 to 1,246 s each on 32 vCPUs (AMD EPYC, Intel Xeon).", "PBEsol single point of a slab, in VASP, 8 runs (56 atoms): 2,849 to 6,022 s each on 32 vCPUs (AMD EPYC, Intel Xeon).", "PBEsol single point of a partly opened cut, in VASP, 3 runs (56 atoms): 1,486 to 4,539 s each on 32 vCPUs (AMD EPYC, Intel Xeon).", "RPBE relaxation of the crystal, in VASP (2 atoms): 31 s on 16 vCPUs (AMD EPYC).", "RPBE single point of the closed cell, in VASP, 2 runs (56 atoms): 760 to 1,337 s each on 32 vCPUs (AMD EPYC, Intel Xeon).", "RPBE single point of a slab, in VASP, 8 runs (56 atoms): 3,584 to 11,506 s each on 32 vCPUs (AMD EPYC, Intel Xeon).", "RPBE single point of a partly opened cut, in VASP, 3 runs (56 atoms): 1,496 to 4,726 s each on 32 vCPUs (AMD EPYC, Intel Xeon).", "r²SCAN+rVV10 single point of the closed cell, in VASP, 2 runs (56 atoms): 1,974 to 2,056 s each on 32 vCPUs (AMD EPYC, Intel Xeon).", "r²SCAN+rVV10 single point of a slab, in VASP, 6 runs (56 atoms): 3,779 to 10,068 s each on 32 vCPUs (AMD EPYC, Intel Xeon).", "r²SCAN+rVV10 single point of a partly opened cut, in VASP, 2 runs (56 atoms): 1,692 to 7,555 s each on 32 vCPUs (Intel Xeon).", "r²SCAN relaxation of the crystal with its guest, in VASP (56 atoms): 2,535 s on 32 vCPUs (AMD EPYC).", "r²SCAN trial of moments, in VASP (56 atoms): 3,024 s on 32 vCPUs (AMD EPYC)."]}